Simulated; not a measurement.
{"property": "local vibrational modes of a defect", "host": "wurtzite AlN", "formula": "AlN", "defect": "Be on a site of Al paired with Hf on a site of Al", "symbol": "Be_Al–Hf_Al", "charge": "+1", "space_group_of_the_host": "P6_3mc", "series": ["Local modes of Be on a site of Al paired with another defect, in wurtzite AlN", "Local modes of Be_Al–Hf_Al in wurtzite AlN, by charge", "Local modes of Be_Al–Hf_Al(+1) across hosts"], "method": "Every value is calculated by DFT, and not measured, in the plane-wave PAW program VASP 6.6.1, and is in the meta-GGA r²SCAN unless it's under another method's name. The cell has 72 sites, on the lattice of r²SCAN in our DFT code, with one mean-value k-point, a cutoff of 500 eV and the PAW files Al, Be, Hf_sv_GW and N_GW_new. Its charge has a uniform background, and its forces no correction for that. Each run began with a rough one in PBEsol, from neutral atoms, whose mismatch in charge can set off a BRMIX warning there. The form and spin that it starts from were the lowest at this charge in HSE06, in a search of many sites, shapes and spins in our DFT code, on an earlier build, in which this charge is stable for some Fermi levels. That leaves out states whose carrier spreads into the host's bands. Such a search misses a lower form in about 4% of cases. r²SCAN relaxed that start, and moved the light atom (Be#1) by ±0.02 Å along three axes. The other force constants began as the perfect supercell's in r²SCAN, with guessed springs for new bonds. Those that a local mode needs were then calculated, by further moves along it, until at least 95% of it lay along calculated moves. That analysis is by our own code. To compare methods, the screened hybrid HSE06 and the GGAs PBEsol and RPBE were each set to relax the defect in that cell, and to move one light atom there along its stiffest axis. All keep that one lattice. Each method's own would change its values. There is no dispersion term, spin–orbit coupling, temperature or zero-point expansion of the lattice.", "lab_check": "For modes of heavier atoms, r²SCAN passed a check against 45 measured lines in semiconductors, with none in an oxide. It found no mode for one. Its harmonic values of the rest were 2.0% off on average and 9% at worst, and its changes between defects in one host were 8% off, with the right sign in 269 of the 270 that were over 3%. HSE06 was about 2% off, and PBEsol and RPBE 3 to 4% too low. Over both H and heavier atoms, 45 isotope shifts were 4.6% off. Most of the measured lines were read in abstracts, reviews and tables, and no mode in a gap of the host's bands was among them.", "known_error": "In 95 defects in oxides, nitrides and other crystals with wide gaps, a cell of about twice this size changed local modes by 0.5% on average and 2.6% at most, but for one that relaxed otherwise. A 2×2×2 k-mesh changed those of about 120 defects by 0.2% on average and 3% at most. Harder PAW files at 950 eV changed 115 defects' modes by 0.5% on average and 7% at most. Moving every atom changed three defects' by at most 0.2%. A mode near a band's edge can count as local in one cell and not in another, and one can be missed if it's weakly localised, above all in a gap, or if it lies mostly on a displaced neighbour. Under 1,000 cm⁻¹ HSE06's values, which come from its forces, are now and then rough. ", "definitions": "A local mode here lies outside the perfect crystal's phonon bands (over 1% above their top, or in a gap and 2.5% clear of them), and has at least 30% of its kinetic energy on the light atoms and their neighbours. The defect's other atoms may have modes of their own, which are given apart, and only where they were calculated and lie over 2% above the bands. The point group is that of the atoms within about 3 Å of the defect, to 0.05 Å. Modes that it makes degenerate are given as one, at their mean, since the cell's shape and its k-points can split them, and can lower the point group too. Wavenumbers are harmonic unless they're called anharmonic, and are for each element's commonest isotope. Whether a mode shows in infrared absorption or Raman scattering isn't calculated. A light atom's force constants and own wavenumbers are with every other atom held, along its three principal axes, and aren't lines of a spectrum. Its quartiles are those of the wavenumbers among which its kinetic energy along that axis is shared once all atoms move. Inside the host's bands these are rough, since they rest mostly on the perfect crystal's force constants, and are no sharp lines. A small v is a vacancy.", "notes": ["In the search this charge was not stable in r²SCAN, so it may not occur in equilibrium."], "structure_in_r²SCAN": {"shape": "One Be lies 0.44 Å from a 4-fold site of Al, with 3 N at 1.69 to 1.72 Å. One Hf lies on a 4-fold site of Al, with 5 N at 2.02 to 2.92 Å. Those two atoms are 3.15 Å apart.", "point_group": "C1", "atoms_Å": {"Be#1": "0.000 0.000 0.000", "N#2": "-1.443 -0.858 -0.160", "N#3": "0.083 1.711 -0.147", "N#4": "1.431 -0.934 -0.204", "Hf#5": "3.130 0.005 0.359", "N#6": "0.085 0.003 2.597"}, "largest_force_left_eV/Å": 0.006}, "electrons_in_r²SCAN": {"net_spin_μB": 1, "moments_in_the_atoms'_spheres_μB": {"N#6": 0.54}, "least_gap_within_one_spin_at_the_k_point_eV": 1.35, "energies_of_other_net_spins_above_it_unrelaxed_eV": {"3 μB": 5.37}}, "top_of_the_host's_phonon_bands_in_r²SCAN": "898 cm⁻¹, from the force constants of a perfect cell of 160 sites. Those lack the long-range field of the longest longitudinal optical waves, which may lie higher, or in a gap. Without that field a gap among the optical bands can also close, and a mode in it then isn't listed.", "local_modes": "In r²SCAN none was found about Be#1, whose motion is shared among the host's own modes, or only weakly localised.", "light_atoms_in_r²SCAN": [{"atom": "Be#1", "neighbours_Å": {"N#2": 1.686, "N#3": 1.72, "N#4": 1.721}, "principal_axes": [{"axis": "-0.87 -0.49 -0.02", "force_constant_eV/Å²": 15.5, "own_wavenumber_cm⁻¹": 683, "quartiles_cm⁻¹": [550, 720, 760]}, {"axis": "-0.49 0.87 0.00", "force_constant_eV/Å²": 13.2, "own_wavenumber_cm⁻¹": 630, "quartiles_cm⁻¹": [520, 640, 710]}, {"axis": "-0.02 -0.01 1.00", "force_constant_eV/Å²": 6.69, "own_wavenumber_cm⁻¹": 449, "quartiles_cm⁻¹": [350, 430, 470]}]}], "own_wavenumber_of_Be#1_along_its_stiffest_axis": {"by_method_cm⁻¹": {"r²SCAN": 683, "HSE06": 702, "PBEsol": 672, "RPBE": 686}, "methods'_range_as_%_of_their_mean": 4.4}, "bonds_by_method_Å": {"mean from Be#1 to N#2, N#3 and N#4": {"r²SCAN": 1.709, "HSE06": 1.706, "PBEsol": 1.711, "RPBE": 1.706}}, "host_crystal": {"primitive_cell_Å": ["3.1071 0.0000 0.0000", "-1.5536 2.6908 0.0000", "0.0000 0.0000 4.9789"], "supercell_matrices": {"72 sites": [[-3, -1, -1], [3, 1, -1], [0, -3, 1]]}}, "run_times": ["r²SCAN relaxation, force constants and local modes, in VASP, in the small cell (72 atoms): 1,480 s on 16 vCPUs (Intel Xeon).", "HSE06 relaxation and displacements, in VASP, in the small cell (72 atoms): 713 s on 32 vCPUs (AMD EPYC).", "PBEsol relaxation and displacements, in VASP, in the small cell (72 atoms): 318 s on 16 vCPUs (Intel Xeon).", "RPBE relaxation and displacements, in VASP, in the small cell (72 atoms): 361 s on 16 vCPUs (AMD EPYC).", "r²SCAN single point at another spin, in VASP, in the small cell (72 atoms): 116 s on 16 vCPUs (AMD EPYC)."]}